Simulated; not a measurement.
{"property": "how strain changes a point defect's energies", "host": "monoclinic ZrO2", "formula": "ZrO2", "defect": "As on a site of O", "symbol": "As_O", "method": "Plane-wave PAW DFT, in a supercell of 144 sites with one k-point away from Γ, Gaussian smearing of 0.01 eV and no symmetry, at 0 K and without vibrations, dispersion or spin–orbit coupling. Each charge starts from its own lowest site, structure and spin, which a search of many sites, rebonded shapes and random moves had found in r²SCAN and HSE06, without strain. HSE06 relaxed the atoms to 0.005 eV/Å without strain, and to 0.01 at each strain of the series. DD-r²SCAN and r²SCAN each moved the atoms again, without strain. Each method has its own lattice and elastic constants, and its cutoff's middle is 510 eV in HSE06, 570 eV in DD-r²SCAN and 570 eV in r²SCAN. DD-r²SCAN is a dielectric-dependent global hybrid on r²SCAN, whose 20.6% of exact exchange is the inverse of r²SCAN's optical permittivity. Each relaxed cell was searched for lower electronic states. A strained one starts from the unstrained structure and magnetic order, so another form may come lower under strain. Dipoles come from the stress less the perfect supercell's, averaged over the defect's own symmetry. Charged formation energies have Kumagai and Oba's correction, with r²SCAN's static permittivity and its slope in the strain. Their dipoles take the band edge's own slope, in place of the program's estimated offset.", "known_error": "Against measurements, and as a share of their mean size, HSE06 missed the volumes of 12 dopants in Si, Ge, GaAs and diamond by 20% on average, the pressure shifts of 16 levels in Si, Ge, GaAs and InP by 19%, and the traceless dipoles of 6 defects in Si and diamond by 26%, with every clear sign right. Most of those levels' shifts are largely the band's own. No other host was checked, and so no oxide or nitride.", "definitions": "Strain and stress are positive in tension. The conventional cell's a lies along x and its b in the plane of x and y, and tensors are listed as xx, yy, zz, yz, xz and xy. The elastic dipole is minus the formation energy's slope in the strain, with the atoms' chemical potentials fixed. The relaxation volume is that energy's slope in the pressure, where 1 Å³ is 6.24 meV/GPa. It's the crystal's change of volume at a fixed number of sites. An atom's listed neighbours are only its nearest, and may leave out bonds that are over about a tenth longer. A charged defect's values depend on where its electrons go, and have the Fermi level tied to the valence band's top unless they name the conduction band. Where a strain splits either edge, dipoles and slopes take its mean, while the series takes the highest valence state and the lowest conduction one. Under biaxial strain the crystal is a film on the named plane with a free face, and under uniaxial stress a bar along the named direction with free sides, both by linear elasticity. The values hold only for the printed form and its copies under the host's symmetry. Any form on an unlike site or along an unlike bond wasn't strained, though it can lie close in energy and have slopes of the other sign.", "notes": ["By the search it can also take the charge +3, +5 and +7, at which it wasn't strained."], "host_crystal": {"space_group": "P2_1/c", "a_b_c_Å": {"HSE06": [5.15, 5.197, 5.323], "DD-r²SCAN": [5.135, 5.199, 5.305], "r²SCAN": [5.153, 5.225, 5.33]}, "β_in_HSE06_degrees": 99.6, "volume_per_atom_Å3": {"HSE06": 11.71, "DD-r²SCAN": 11.65, "r²SCAN": 11.8}, "bulk_modulus_GPa": {"HSE06": 203, "DD-r²SCAN": 185, "r²SCAN": 176}, "elastic_constants_in_HSE06_GPa": {"C11": 344, "C12": 177, "C13": 107, "C15": 45, "C22": 393, "C23": 170, "C25": -6, "C33": 293, "C35": 1, "C44": 87, "C46": -10, "C55": 92, "C66": 130}, "band_gap_eV": {"HSE06": 5.3, "DD-r²SCAN": 6.02, "r²SCAN": 4.15}, "gap_under_pressure_meV_per_GPa": {"HSE06": -3.6, "DD-r²SCAN": 1.9, "r²SCAN": 0.8}, "dipole_to_add_per_unit_charge_for_the_conduction_band_in_HSE06_eV": [0.1, 3.7, -3.5, 0.0, -2.1, 0.0]}, "states": [{"charge": 1, "net_spin_μB": 0, "structure_in_HSE06": {"point_group_within_0.1_Å": "1", "in_words": "One As lies between the sites, with 1 O at 1.95 Å and 4 Zr at 2.54 to 2.77 Å. A site of O, which in the perfect crystal has 3 neighbours at a mean 2.08 Å, is empty, with 3 Zr at 2.23 to 2.36 Å from its middle. The host's other largest moves are Zr by 0.33 Å.", "nearest_atoms_Å": ["As -0.29 0.52 0.26", "O -0.18 0.20 2.18", "Zr -1.55 -1.74 -0.54", "Zr 1.18 -1.36 1.68", "Zr 1.77 1.11 -1.10", "Zr -1.98 1.42 2.04"]}, "Bader_charges_and_volumes_in_HSE06": "As -0.29 e and 19.4 Å³; the perfect host's O -1.36 e and 12.7 Å³; the perfect host's Zr +2.73 e and 9.8 Å³", "elastic_dipole_eV": {"HSE06": [20.2, 14.7, 13.6, -2.3, -1.5, 4.3], "DD-r²SCAN": [21.5, 15.3, 14.7, -2.7, -1.7, 4.5], "r²SCAN": [20.7, 14.9, 14.2, -2.4, -1.6, 4.0]}, "relaxation_volume_Å3": {"HSE06": 13.2, "DD-r²SCAN": 15.7, "r²SCAN": 15.9}, "relaxation_volume_with_the_Fermi_level_at_the_conduction_band_Å3": {"HSE06": 12.6, "DD-r²SCAN": 16.0, "r²SCAN": 16.0}, "slopes_of_the_formation_energy": {"meV_per_%_of_biaxial_strain": {"(0 0 1)": {"HSE06": -226, "DD-r²SCAN": -224, "r²SCAN": -218}}, "meV_per_%_of_strain_under_uniaxial_stress": {"[1 0 0]": {"HSE06": -133, "DD-r²SCAN": -152, "r²SCAN": -145}}}}, {"charge": -1, "net_spin_μB": 0, "structure_in_HSE06": {"point_group_within_0.1_Å": "1", "in_words": "One As lies between the sites, with 2 Zr at 2.46 to 2.47 Å, 1 Zr at 2.66 Å, 6 O at 2.73 to 2.94 Å, 1 Zr at 2.83 Å and 1 Zr at 3.07 Å. A site of O, which in the perfect crystal has 3 neighbours at a mean 2.08 Å, is empty, with 1 Zr at 2.16 Å and 2 Zr at 2.32 to 2.35 Å from its middle. The host's other largest moves are O by 0.55 Å, O by 0.52 Å and Zr by 0.31 Å.", "nearest_atoms_Å": ["As 0.19 0.27 -0.37", "Zr 0.57 0.47 2.26", "Zr -2.15 0.93 0.04", "Zr 1.20 -1.98 -0.46", "O 2.18 -0.77 1.31", "O -1.01 2.72 -0.54", "Zr 1.42 0.37 -2.92", "O 2.19 1.92 -1.59", "O 1.76 2.09 1.14", "O 0.50 -1.43 -2.59", "O 2.76 -0.73 -1.39", "Zr 3.17 0.81 0.07"]}, "Bader_charges_and_volumes_in_HSE06": "As -1.26 e and 22.8 Å³", "elastic_dipole_eV": {"HSE06": [16.5, 23.8, -1.4, 3.1, 3.7, -8.2], "DD-r²SCAN": [17.3, 23.1, -0.5, 3.0, 3.9, -8.4], "r²SCAN": [16.3, 22.5, 0.0, 2.7, 3.6, -8.0]}, "relaxation_volume_Å3": {"HSE06": 6.6, "DD-r²SCAN": 5.4, "r²SCAN": 5.8}, "relaxation_volume_with_the_Fermi_level_at_the_conduction_band_Å3": {"HSE06": 7.1, "DD-r²SCAN": 5.1, "r²SCAN": 5.7}, "slopes_of_the_formation_energy": {"meV_per_%_of_biaxial_strain": {"(0 0 1)": {"HSE06": -401, "DD-r²SCAN": -395, "r²SCAN": -376}}, "meV_per_%_of_strain_under_uniaxial_stress": {"[1 0 0]": {"HSE06": -53, "DD-r²SCAN": -49, "r²SCAN": -47}}}}], "levels": [{"transition": "(+1/-1)", "above_the_valence_band_eV": {"HSE06": 3.6, "DD-r²SCAN": 3.86, "r²SCAN": 2.72}, "growth_of_its_distance_from_the_valence_band_meV_per_GPa": {"HSE06": -21, "DD-r²SCAN": -32, "r²SCAN": -32}, "growth_of_its_distance_from_the_conduction_band_meV_per_GPa": {"HSE06": 17, "DD-r²SCAN": 34, "r²SCAN": 32}}], "agreement_of_the_methods": "Each of the defect's volumes and slopes has 3 methods. Of the 10 that aren't close to zero, they agree on every sign, and their range is a median 18% of the largest size. They agree on the order of the charges' volumes.", "series_in_HSE06": {"hydrostatic_pressure": {"volume_change_%": [-1.5, 0.0, 1.5], "pressure_GPa": [2.91, 0.0, -3.05], "band_gap_eV": [5.294, 5.296, 5.311], "charge_+1": {"change_in_formation_energy_meV": [257, 0, -249], "the_same_at_the_conduction_band_meV": [255, 0, -234], "mean_distance_from_As_to_its_1_nearest_O_Å": [1.959, 1.95, 1.95]}, "charge_-1": {"change_in_formation_energy_meV": [124, 0, -131], "mean_distance_from_As_to_its_3_nearest_Zr_Å": [2.527, 2.531, 2.536]}, "(+1/-1)_above_the_valence_band_eV": [3.529, 3.595, 3.654]}, "biaxial_strain_on_(0 0 1)": {"strain_%": [-2.0, -1.0, 0.0, 1.0, 2.0], "stress_GPa": [-8.19, -4.09, 0.0, 3.97, 7.74], "volume_change_per_unit_strain": 1.05, "band_gap_eV": [5.553, 5.396, 5.296, 5.226, 5.17], "rise_of_the_valence_top_beyond_its_mean_slope_meV": [-42, -12, 0, -10, -36], "charge_+1": {"change_in_formation_energy_meV": [426, 217, 0, -230, -467], "the_same_at_the_conduction_band_meV": [683, 317, 0, -300, -594], "mean_distance_from_As_to_its_1_nearest_O_Å": [1.942, 1.949, 1.95, 1.945, 1.94]}, "charge_-1": {"change_in_formation_energy_meV": [860, 413, 0, -389, -759], "mean_distance_from_As_to_its_3_nearest_Zr_Å": [2.552, 2.54, 2.531, 2.532, 2.536]}, "(+1/-1)_above_the_valence_band_eV": [3.812, 3.694, 3.595, 3.516, 3.45]}, "uniaxial_stress_along_[1 0 0]": {"strain_%": [-1.0, 0.0, 1.0], "stress_GPa": [-2.3, 0.0, 2.43], "volume_change_per_unit_strain": 0.47, "band_gap_eV": [5.296, 5.296, 5.285], "charge_+1": {"change_in_formation_energy_meV": [136, 0, -133], "the_same_at_the_conduction_band_meV": [135, 0, -144], "mean_distance_from_As_to_its_1_nearest_O_Å": [1.951, 1.95, 1.95]}, "charge_-1": {"change_in_formation_energy_meV": [46, 0, -62], "mean_distance_from_As_to_its_3_nearest_Zr_Å": [2.527, 2.531, 2.538]}, "(+1/-1)_above_the_valence_band_eV": [3.551, 3.595, 3.631]}}, "run_times": ["HSE06 relaxation and search for lower states of the perfect supercell, in the DFT code (144 atoms): 37 s on one H200.", "HSE06 relaxation and search for lower states, in the DFT code, 2 runs (144 atoms): 42 s each on one H200.", "HSE06 relaxations and searches for lower states under strain of the perfect supercell, in the DFT code, 2 runs (144 atoms): 54 to 107 s each on one H100.", "HSE06 relaxations and searches for lower states under strain of the perfect supercell, in the DFT code (144 atoms): 51 s on one H200.", "HSE06 relaxations and searches for lower states under strain, in the DFT code, 2 runs (144 atoms): 258 to 284 s each on one H200.", "DD-r²SCAN relaxation and search for lower states of the perfect supercell, in the DFT code (144 atoms): 49 s on one H200.", "DD-r²SCAN relaxation and search for lower states, in the DFT code, 2 runs (144 atoms): 44 to 48 s each on one H200.", "r²SCAN relaxation and search for lower states of the perfect supercell, in the DFT code (144 atoms): 147 s on 8 vCPUs (AMD EPYC).", "r²SCAN relaxation and search for lower states, in the DFT code, 2 runs (144 atoms): 322 to 379 s each on 8 vCPUs (AMD EPYC)."]}